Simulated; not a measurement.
{"series": "The (100) films of PtAl2 (fluorite) with both faces ending in Al", "what_changes": "the thickness", "about": "These values are gathered from the members' own records, and the series may have further members that aren't given here. A pair of members is compared in the methods that have both. The methods disagree on it if two put it in opposite orders, each by more than any stated margin, and it's otherwise too close to tell if one is within that margin. Signs are counted likewise. A percentage is null where the mean size is within the margin. Agreement between methods doesn't show that they're right.", "quantities": [{"quantity": "the ballistic conductance per area along [011], in 1/(fΩ m²)", "methods_and_checks": ["Plane-wave DFT in VASP, for perfect, free-standing cuts through the crystal, relaxed in r²SCAN in their shortest repeat, and scaled to each other method's lattice. PBEsol+SOC has spin–orbit coupling. Sizes are nominal. The ballistic conductance counts the open channels at 300 K, and isn't a resistivity. It hasn't been checked against measurements."], "members": [{"member": "0.49 nm, of Al4Pt", "note": "In r²SCAN the chemical potential is over 0.05 eV from the self-consistent run's Fermi level, so that run's k-points or smearing may be too coarse, and the work function may be as far off.", "r²SCAN": 0.699, "PBEsol": 0.752, "RPBE": 0.76, "PBEsol+SOC": 0.719}, {"member": "0.79 nm, of Al6Pt2", "r²SCAN": 0.73, "PBEsol": 0.768, "RPBE": 0.772, "PBEsol+SOC": 0.662}, {"member": "1.08 nm, of Al8Pt3", "r²SCAN": 0.709, "PBEsol": 0.707, "RPBE": 0.692, "PBEsol+SOC": 0.511}, {"member": "1.67 nm, of Al12Pt5", "r²SCAN": 0.754, "PBEsol": 0.755, "RPBE": 0.734, "PBEsol+SOC": 0.676}, {"member": "3.15 nm, of Al22Pt10", "r²SCAN": 0.759, "PBEsol": 0.754, "RPBE": 0.733, "PBEsol+SOC": 0.664}], "agreement": {"margin": 0.03, "all methods": {"on_each_member's_sign": {"agree": 5, "disagree": 0}, "on_each_pair's_order": {"agree": 2, "disagree": 3, "too_close_to_tell": 5}}, "PBEsol against r²SCAN": {"on_each_member's_sign": {"agree": 5, "disagree": 0}, "on_each_pair's_order": {"agree": 2, "disagree": 0, "too_close_to_tell": 8}, "mean_difference": 0.017, "mean_absolute_difference_as_percent_of_the_mean_size": 2.7, "mean_absolute_difference_in_changes_between_members_as_percent_of_their_mean_size": 94.5}, "RPBE against r²SCAN": {"on_each_member's_sign": {"agree": 5, "disagree": 0}, "on_each_pair's_order": {"agree": 2, "disagree": 0, "too_close_to_tell": 8}, "mean_difference": 0.008, "mean_absolute_difference_as_percent_of_the_mean_size": 4.5, "mean_absolute_difference_in_changes_between_members_as_percent_of_their_mean_size": 143.0}, "PBEsol+SOC against r²SCAN": {"on_each_member's_sign": {"agree": 5, "disagree": 0}, "on_each_pair's_order": {"agree": 2, "disagree": 3, "too_close_to_tell": 5}, "mean_difference": -0.0838, "mean_absolute_difference_as_percent_of_the_mean_size": 12.6, "mean_absolute_difference_in_changes_between_members_as_percent_of_their_mean_size": 280.6}}}, {"quantity": "the ballistic conductance per area along [001], in 1/(fΩ m²)", "methods_and_checks": ["Plane-wave DFT in VASP, for perfect, free-standing cuts through the crystal, relaxed in r²SCAN in their shortest repeat, and scaled to each other method's lattice. PBEsol+SOC has spin–orbit coupling. Sizes are nominal. The ballistic conductance counts the open channels at 300 K, and isn't a resistivity. It hasn't been checked against measurements."], "members": [{"member": "0.49 nm, of Al4Pt", "note": "In r²SCAN the chemical potential is over 0.05 eV from the self-consistent run's Fermi level, so that run's k-points or smearing may be too coarse, and the work function may be as far off.", "r²SCAN": 0.73, "PBEsol": 0.766, "RPBE": 0.768, "PBEsol+SOC": 0.746}, {"member": "0.79 nm, of Al6Pt2", "r²SCAN": 0.821, "PBEsol": 0.855, "RPBE": 0.856, "PBEsol+SOC": 0.734}, {"member": "1.08 nm, of Al8Pt3", "r²SCAN": 0.745, "PBEsol": 0.753, "RPBE": 0.734, "PBEsol+SOC": 0.528}, {"member": "1.67 nm, of Al12Pt5", "r²SCAN": 0.788, "PBEsol": 0.79, "RPBE": 0.776, "PBEsol+SOC": 0.683}, {"member": "3.15 nm, of Al22Pt10", "r²SCAN": 0.785, "PBEsol": 0.779, "RPBE": 0.762, "PBEsol+SOC": 0.653}], "agreement": {"margin": 0.03, "all methods": {"on_each_member's_sign": {"agree": 5, "disagree": 0}, "on_each_pair's_order": {"agree": 4, "disagree": 2, "too_close_to_tell": 4}}, "PBEsol against r²SCAN": {"on_each_member's_sign": {"agree": 5, "disagree": 0}, "on_each_pair's_order": {"agree": 5, "disagree": 0, "too_close_to_tell": 5}, "mean_difference": 0.0148, "mean_absolute_difference_as_percent_of_the_mean_size": 2.2, "mean_absolute_difference_in_changes_between_members_as_percent_of_their_mean_size": 51.6}, "RPBE against r²SCAN": {"on_each_member's_sign": {"agree": 5, "disagree": 0}, "on_each_pair's_order": {"agree": 5, "disagree": 0, "too_close_to_tell": 5}, "mean_difference": 0.0054, "mean_absolute_difference_as_percent_of_the_mean_size": 3.1, "mean_absolute_difference_in_changes_between_members_as_percent_of_their_mean_size": 75.1}, "PBEsol+SOC against r²SCAN": {"on_each_member's_sign": {"agree": 5, "disagree": 0}, "on_each_pair's_order": {"agree": 5, "disagree": 2, "too_close_to_tell": 3}, "mean_difference": -0.105, "mean_absolute_difference_as_percent_of_the_mean_size": 14.4, "mean_absolute_difference_in_changes_between_members_as_percent_of_their_mean_size": 227.1}}}, {"quantity": "the excess energy over the bulk and any surplus element, for the nominal surface, as a mean of both faces, in J/m²", "methods_and_checks": ["Plane-wave DFT in VASP, for perfect, free-standing cuts through the crystal, relaxed in r²SCAN in their shortest repeat, and scaled to each other method's lattice. PBEsol+SOC has spin–orbit coupling. Sizes are nominal. The ballistic conductance counts the open channels at 300 K, and isn't a resistivity. It hasn't been checked against measurements."], "members": [{"member": "0.49 nm, of Al4Pt", "note": "In r²SCAN the chemical potential is over 0.05 eV from the self-consistent run's Fermi level, so that run's k-points or smearing may be too coarse, and the work function may be as far off.", "r²SCAN": 1.47, "PBEsol": 1.48, "RPBE": 1.26}, {"member": "0.79 nm, of Al6Pt2", "r²SCAN": 1.39, "PBEsol": 1.43, "RPBE": 1.21}, {"member": "1.08 nm, of Al8Pt3", "r²SCAN": 1.42, "PBEsol": 1.45, "RPBE": 1.24}, {"member": "1.67 nm, of Al12Pt5", "r²SCAN": 1.4, "PBEsol": 1.43, "RPBE": 1.22}, {"member": "3.15 nm, of Al22Pt10", "r²SCAN": 1.4, "PBEsol": 1.43, "RPBE": 1.22}], "agreement": {"margin": 0.03, "all methods": {"on_each_member's_sign": {"agree": 5, "disagree": 0}, "on_each_pair's_order": {"agree": 3, "disagree": 0, "too_close_to_tell": 7}}, "PBEsol against r²SCAN": {"on_each_member's_sign": {"agree": 5, "disagree": 0}, "on_each_pair's_order": {"agree": 3, "disagree": 0, "too_close_to_tell": 7}, "mean_difference": 0.028, "mean_absolute_difference_as_percent_of_the_mean_size": 2.0, "mean_absolute_difference_in_changes_between_members_as_percent_of_their_mean_size": 33.3}, "RPBE against r²SCAN": {"on_each_member's_sign": {"agree": 5, "disagree": 0}, "on_each_pair's_order": {"agree": 3, "disagree": 0, "too_close_to_tell": 7}, "mean_difference": -0.186, "mean_absolute_difference_as_percent_of_the_mean_size": 13.1, "mean_absolute_difference_in_changes_between_members_as_percent_of_their_mean_size": 33.3}}}]}